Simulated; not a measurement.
{"formula": "Ca2AsAt", "space_group": "R-3m", "property": "relaxed structure and formation energy", "method": {"name": "r²SCAN+rVV10", "program": "our DFT code", "known_error": "On compounds with a large volume per atom in our tests, it missed measured formation enthalpies by 0.06 eV per atom and volumes by 1.7% on average."}, "notes": ["A learned potential took the relaxation's first steps, and DFT finished it. No distortion of lower symmetry was looked for, except any that an order of spins or orbitals brings, so the crystal may be unstable against one.", "The values with spin–orbit coupling rest on a further run, with no atom moved. All the others leave it out. In our tests on six compounds, our DFT code and VASP differed by 0.01 eV per atom on average in the coupling's effect on the formation energy.", "The hull is built from a list of measured and predicted phases of these elements, in the same method. Most of those were relaxed by a learned potential and then loosely by DFT, which in a few left the potential's cell as it was.", "Our list of phases has no other structure of this formula, so none was compared.", "Nearly all the compounds of At from which the hull is built are copies of like elements' compounds, so a missing competing phase is likelier than usual.", "Spin–orbit coupling, left out unless a result names it, is strong in At. In our r²SCAN tests it raised four astatides' formation energies by 0.2 eV per At atom, lowered KAtF₄'s by as much, and narrowed the astatides' gaps by up to 0.9 eV.", "Astatine has no stable isotope, so this crystal is radioactive.", "The gap in r²SCAN+rVV10 is typically 20 to 30% too narrow, by our tests.", "With spin–orbit coupling a gap in r²SCAN+rVV10 is usually too narrow, so it needn't be nearer the real one than the gap without."], "structure": {"cell": {"a": 4.397, "c": 22.649}, "sites": [["Ca", "6c", 0, 0, 0.2703], ["As", "3a", 0, 0, 0], ["At", "3b", 0, 0, 0.5]], "relaxed_in": "r²SCAN+rVV10", "before_relaxation": {"source": "a guess, made by putting other elements into another crystal's structure, with its cell estimated from like compounds, by learned potentials and a fit to DFT's volumes", "space_group": "R-3m", "cell": {"a": 4.43, "c": 22.771}, "sites": [["Ca", "6c", 0, 0, 0.2711], ["As", "3a", 0, 0, 0], ["At", "3b", 0, 0, 0.5]]}}, "values": {"formation_energy_eV_per_atom": -1.546, "energy_above_hull_meV_per_atom": 0, "band_gap_eV": 1.9, "gap_is_direct": false, "least_direct_gap_eV": 2.23, "density_g_per_cm3": 4.8, "volume_Å3_per_atom": 31.6, "magnetic_order": "none", "formation_energy_with_spin_orbit_eV_per_atom": -1.487, "band_gap_with_spin_orbit_eV": 1.72, "least_direct_gap_with_spin_orbit_eV": 2.12, "dimensions_of_bonding": 3, "is_polar": false, "nearest_neighbours_Å": {"Ca–As": 2.91, "Ca–At": 3.46}, "neighbours": {"Ca": "3 As at 2.91 Å and 3 At at 3.46 Å [CaAs₃At₃ octahedron, angles 79 to 98°]", "As": "6 Ca at 2.91 Å", "At": "6 Ca at 3.46 Å"}, "shortest_distances_of_other_pairs_Å": {"Ca–Ca": 3.82}, "lowest_mixture_of_other_formulas": [{"formula": "Ca8As5At", "space_group": "I-4", "share_of_atoms": 0.5, "formation_energy_eV_per_atom": -1.416, "structure_is_by_analogy": true}, {"formula": "Ca3AsAt3", "space_group": "I4_132", "share_of_atoms": 0.5, "formation_energy_eV_per_atom": -1.584, "structure_is_by_analogy": true}], "energy_above_that_mixture_meV_per_atom": -46}, "notes_on_the_results": {"notes": ["Through its 3 As, Ca shares edges with 3 Ca, and corners with 9 Ca (Ca–As–Ca 98 to 180°). That count leaves out At.", "The formation energy is relative to fcc Ca, grey As and solid At₂ (a calculated form, as the solid has never been made).", "The relaxed crystal is itself among the listed phases, one built by analogy with a form of Ca₂AsI.", "No moments survive from a start with parallel spins.", "The band gap is indirect, from Γ to the zone-boundary point k = (0, 0.5, 1). The least direct gap lies at the zone-boundary point k = (0, 0.5, 1). Here k is in the reciprocal axes of the conventional cell."]}, "run_times": {"relaxation_and_ground_state": ["The learned potential PET-MAD, first guess at the structure, which DFT may not use (4 atoms): 10 s on 4 vCPUs (AMD EPYC).", "Our DFT code, r²SCAN+rVV10 single point, 3 runs (4 atoms): from 10 s (49 k-points) to 31 s (75 k-points, spin-polarised) on 4 vCPUs (Intel Xeon), summing to 57 s.", "Our DFT code, r²SCAN+rVV10 relaxation (4 atoms, 75 k-points, 9 steps): 53 s on 4 vCPUs (Intel Xeon).", "Our DFT code, r²SCAN+rVV10 single point with band energies, 2 runs (4 atoms, 81 k-points): 9 s (bands at 8 k-points) and 14 s (bands at 69 k-points) on 4 vCPUs (Intel Xeon).", "Our DFT code, r²SCAN+rVV10+SOC single point with band energies (4 atoms, 49 k-points, bands at 9 k-points): 32 s on 4 vCPUs (Intel Xeon).", "Our DFT code, r²SCAN+rVV10+SOC single point with band energies (4 atoms, 49 k-points, with a search for the band edges over many further k-points): 34 s on 16 vCPUs (Intel Xeon).", "Together these used 21 vCPU-minutes."]}}